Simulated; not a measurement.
{"subject": "a clean grain boundary", "material": "MoP (WC type)", "boundary": "(22-41) twin boundary", "method": "Plane-wave PAW DFT in our DFT code, at 0 K, without vibrations or spin–orbit coupling. The cell is a periodic bicrystal of 64 atoms, with two equivalent boundaries about 13 Å apart. r²SCAN relaxed its atoms (to 0.01 eV/Å, from a shaken start in place of the program's test for saddles) and its third vector, with the other two held at r²SCAN's bulk lattice. The boundary's energy is the bicrystal's excess over the perfect crystal, on the same k-points in the plane. The work of separation is the energy to part one boundary into two faces in the same repeat, so it has no plastic work and no larger reconstruction. The faces are as the cut leaves them, and may keep part of the boundary. r²SCAN relaxed the faces on a coarser mesh, and their energy is on the bicrystal's. The values in PBEsol and RPBE are single points on r²SCAN's structures, scaled evenly to each method's own bulk volume. The bicrystal's mesh has 96 k-points, a Gaussian smearing of 0.15 eV is extrapolated to none, and the smooth cutoff's middle is 450 eV in r²SCAN, 450 eV in PBEsol and 450 eV in RPBE. The search for lower electronic states was on for these energies.", "search": "Potentials only proposed the structures. 1,303 trials, many with annealing, varied the grains' slide and the boundary's number of atoms, in repeats of up to 2 coincidence cells, at the crystal's own composition. Most ran on the learned potential NEP89, and the learned potential PET-MAD ranked the best. The first two searches, which were independent, ended on the same energy. r²SCAN relaxed 5 candidates, and this is the lowest that ended soundly, or the simplest within 0.003 J/m² plus 0.7% of it. The cut is the weakest that the potential found among 55 flat and wavy ones, with the two weakest compared in r²SCAN.", "lab_check": "Our energies of conducting compounds' boundaries have no lab check, as we found no usable measurement.", "our_tests": "These are of samples from all our crystals. Of 62 boundaries searched again, about three times as long and from other seeds, 4 fell by 3 to 5% in energy and no other by over 1%. In 30, grains 1.7 times as thick changed the energy by 1.3% on average (at most 6.5%), and the excess volume by 0.03 Å (10% of its mean). Relaxing 13 again, with no symmetry and the program's own tolerances and test for saddles, left 12 within 0.5%, while one grain of the other transformed. On six, VASP's r²SCAN was within 3% of our DFT code's in the work of separation, and in the energy within 4%, or 0.003 J/m² for a twin of 0.02.", "doubts": ["Its work of separation is an upper bound, as a larger repeat or a further search may find a weaker cut."], "geometry": {"relation": "The upper grain is the lower one turned by 180° about the boundary's normal.", "disorientation_deg": 66, "lower_grain's_directions": {"x": "[1-100]", "y": "[1 1 -2 -12]"}, "r²SCAN_lattice_constants_A": [3.235, 3.235, 3.181], "in_series": ["twins by 180° on planes through [1-100], at 152° (twice the plane's angle to (0001))", "twins by 180° about the boundary's normal"]}, "boundary_energy_J_m2": {"r²SCAN": 1.886, "PBEsol": 1.928, "RPBE": 1.692}, "work_of_separation_J_m2": {"r²SCAN": 3.15, "PBEsol": 3.56, "RPBE": 2.64}, "agreement": "The methods agree on the sign of the boundary's energy, and span 13% of r²SCAN's value. The methods agree on the sign of the work of separation, and span 29% of r²SCAN's value.", "r²SCAN_plain_faces": {"about": "r²SCAN relaxed the perfect crystal's slab, 14 Å thick or more and in its smallest repeat, at the flat cut on this plane that the potential found weakest. Where the grains' planes differ, it's the mean of their two slabs. The work to those faces is the work of that cleaving less the boundary's energy.", "work_of_cleaving_the_perfect_crystal_J_m2": 5.04, "work_of_separation_to_those_faces_J_m2": 3.16}, "r²SCAN_form": {"about": "A bond joins unlike atoms within 3.07 Å, so any between like atoms go uncounted. An atom is disturbed if its nearest shells, of twelve or more atoms, lie, as a root mean square, over a tenth of the shortest bond from their places in either grain. A hole's radius is the distance from its middle to the nearest nucleus. Counts are for one boundary.", "excess_volume_A3_per_A2": 0.34, "repeat_in_coincidence_cells": 1, "repeat's_area_A2": 36.8, "the_boundary's_plane_is": "no mirror or glide plane", "disturbed_atoms_per_nm2": 43.5, "net_bonds_missing_per_nm2": 10.9, "bonds_cut_in_separation_per_nm2": 13.6, "shortest_distances_A": {"bicrystal": {"Mo–Mo": 2.78, "Mo–P": 2.27, "P–P": 2.65}, "bulk": {"Mo–Mo": 3.18, "Mo–P": 2.45, "P–P": 3.18}}, "roomiest_hole's_radius_A": {"bicrystal": 2.32, "bulk": 2.03}}, "r²SCAN_sites": {"about": "The 12 most disturbed of the boundary's unlike sites, and then the bulk's.", "columns": ["element", "height_over_the_boundary_A", "in_each_repeat", "bonds", "shortest_bond_A", "mean_bond_A", "voronoi_volume_A3", "bader_charge_e"], "rows": [["P", -0.38, 1, 5, 2.27, 2.49, 16.8, -0.66], ["Mo", -0.76, 1, 5, 2.37, 2.43, 15.1, 0.72], ["P", -1.0, 1, 5, 2.37, 2.44, 15.6, -0.76], ["Mo", 1.52, 1, 5, 2.27, 2.41, 14.5, 0.75], ["Mo", 0.36, 1, 5, 2.37, 2.5, 16.1, 0.82], ["P", 0.75, 1, 5, 2.44, 2.55, 16.2, -0.71], ["Mo", -1.48, 1, 6, 2.36, 2.48, 14.3, 0.77], ["P", 1.37, 1, 6, 2.43, 2.51, 16.9, -0.93], ["P", -1.86, 1, 5, 2.37, 2.43, 15.1, -0.7], ["Mo", 2.07, 1, 5, 2.42, 2.44, 16.0, 0.8], ["Mo", 2.79, 1, 6, 2.43, 2.49, 14.8, 0.82], ["P", 3.23, 1, 6, 2.35, 2.43, 14.4, -0.87], ["Mo", "bulk", null, 6, 2.45, 2.45, 14.4, 0.81], ["P", "bulk", null, 6, 2.45, 2.45, 14.4, -0.81]]}, "r²SCAN_other_forms": [{"repeat_in_coincidence_cells": 1, "boundary_energy_J_m2": 1.904, "excess_volume_A3_per_A2": 0.24}, {"repeat_in_coincidence_cells": 2, "boundary_energy_J_m2": 1.979, "excess_volume_A3_per_A2": 0.26}], "r²SCAN_structure": {"about": "The relaxed bicrystal, in Cartesian Å. One boundary lies at z = 12.88, and the other at about 0.", "cell": [[5.604, 0.0, 0.0], [2.802, 6.565, 0.0], [0.0, 0.0, 25.755]], "atoms": ["Mo 6.44 2.18 0.36", "P 3.06 1.06 0.75", "P 5.88 4.33 1.37", "Mo 4.06 5.94 1.52", "Mo 4.00 2.89 2.07", "P 5.77 1.30 2.49", "Mo 6.74 6.30 2.79", "P 2.97 4.76 3.23", "Mo 6.72 3.23 3.57", "P 2.98 1.70 3.96", "Mo 1.14 0.15 4.42", "P 5.80 5.16 4.74", "Mo 3.94 3.62 5.16", "P 5.81 2.09 5.56", "Mo 3.93 0.53 5.92", "P 3.01 5.56 6.35", "Mo 6.74 4.03 6.73", "P 3.01 2.49 7.11", "Mo 1.13 0.95 7.53", "P 5.81 5.97 7.90", "Mo 3.94 4.43 8.30", "P 5.80 2.90 8.70", "Mo 3.93 1.34 9.06", "P 3.00 6.35 9.46", "Mo 6.74 4.81 9.91", "P 2.98 3.28 10.25", "Mo 1.13 1.71 10.60", "P 3.01 0.24 11.02", "Mo 3.98 5.22 11.40", "P 5.81 3.58 11.87", "Mo 3.91 2.14 12.12", "P 5.56 0.35 12.50", "Mo 1.97 4.38 13.24", "P 5.35 5.51 13.63", "P 2.53 2.23 14.24", "Mo 4.34 0.62 14.40", "Mo 4.41 3.68 14.95", "P 2.63 5.27 15.37", "Mo 1.67 0.26 15.66", "P 5.43 1.81 16.11", "Mo 1.69 3.33 16.45", "P 5.42 4.87 16.84", "Mo 7.27 6.42 17.30", "P 2.61 1.40 17.61", "Mo 4.47 2.94 18.03", "P 2.60 4.48 18.44", "Mo 4.47 6.03 18.80", "P 5.40 1.00 19.23", "Mo 1.67 2.54 19.60", "P 5.40 4.08 19.99", "Mo 7.27 5.61 20.41", "P 2.59 0.60 20.78", "Mo 4.47 2.14 21.18", "P 2.61 3.67 21.58", "Mo 4.48 5.22 21.94", "P 5.41 0.21 22.34", "Mo 1.66 1.75 22.79", "P 5.42 3.28 23.13", "Mo 7.28 4.85 23.48", "P 5.40 6.32 23.89", "Mo 4.43 1.34 24.28", "P 2.59 2.99 24.75", "Mo 4.50 4.42 24.99", "P 2.85 6.21 25.37"]}, "notes_on_the_results": {"doubts": ["In r²SCAN and RPBE the cleaved cell is spin-polarised."]}, "run_times": ["search for the boundary's low forms, on the learned potential NEP89 (in LAMMPS) and the learned potential PET-MAD, 2 runs: 756 to 792 s each on 16 vCPUs (AMD EPYC).", "r²SCAN relaxation of the bulk, in our DFT code (2 atoms): 25 s on 16 vCPUs (AMD EPYC).", "r²SCAN relaxation of one form of the boundary, with single points of it and of the perfect crystal, in our DFT code, 5 runs (60 to 128 atoms): 262 to 1,564 s each on 16 vCPUs (Intel Xeon).", "r²SCAN single points of the bicrystal and the perfect crystal, in our DFT code, 2 runs (60 to 64 atoms): 470 to 907 s each on 16 vCPUs (Intel Xeon).", "search for the weakest cut, on the learned potential PET-MAD (64 atoms): 67 s on 16 vCPUs (Intel Xeon).", "r²SCAN relaxation and single point of the cleaved cell, in our DFT code, 3 runs (36 to 64 atoms): 534 to 2,725 s each on 16 vCPUs (AMD EPYC 9R45, Intel Xeon).", "PBEsol relaxation of the bulk, in our DFT code (2 atoms): 21 s on 16 vCPUs (AMD EPYC).", "PBEsol single points of the bicrystal and the perfect crystal, in our DFT code (64 atoms): 478 s on 16 vCPUs (Intel Xeon).", "PBEsol single point of the cleaved cell, in our DFT code (64 atoms): 564 s on 16 vCPUs (Intel Xeon).", "RPBE relaxation of the bulk, in our DFT code (2 atoms): 25 s on 16 vCPUs (AMD EPYC).", "RPBE single points of the bicrystal and the perfect crystal, in our DFT code (64 atoms): 236 s on 16 vCPUs (AMD EPYC).", "RPBE single point of the cleaved cell, in our DFT code (64 atoms): 856 s on 16 vCPUs (Intel Xeon).", "r²SCAN single points of the bicrystal and the perfect crystal, in our DFT code (128 atoms): 953 s on 32 vCPUs (AMD EPYC).", "search for the perfect crystal's weakest flat cut, on the learned potential PET-MAD (36 atoms): 21 s on 8 vCPUs (AMD EPYC)."]}